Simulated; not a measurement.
{"formula": "Ra3CdNb2O9", "space_group": "P-3m1", "property": "effective masses", "method": {"name": "r²SCAN without spin–orbit coupling or phonons, as the bare bands' conductivity masses, averaged over each edge's carriers at 300 K", "program": "The DFT code and BoltzTraP2 26.3.1", "known_error": "In our tests against HSE06 with spin–orbit coupling, r²SCAN's mean masses were 8% off for the electrons of 12 semiconductors and 13% off for the holes of nine, which were mostly too light."}, "notes": ["A carrier's mass is the harmonic mean over directions.", "The distance to the next band is the least at one k-point, among the states within 0.1 eV of the edge.", "Spin–orbit coupling on its heavy atoms can change the masses markedly.", "The remaining notes are on the crystal's structure and ground state.", "Nearly all the compounds of Ra from which the hull is built are copies of like elements' compounds, so a missing competing phase is likelier than usual.", "In a wide-gap oxide of Ti, V, Nb, Ta, Mo or W, the gap in r²SCAN is typically 0 to 15% below the measured edge of absorption, by our tests."], "structure": {"cell": {"a": 5.96, "c": 7.345}, "sites": [["Ra", "1a", 0, 0, 0], ["Ra", "2d", "1/3", "2/3", 0.3334], ["Cd", "1b", 0, 0, 0.5], ["Nb", "2d", "1/3", "2/3", 0.8304], ["O", "3e", 0.5, 0, 0], ["O", "6i", 0.1781, 0.8219, 0.6866]], "relaxed_in": "r²SCAN", "starting_structure": "a guess, made by putting other elements into another crystal's structure, with its cell estimated from like compounds, by learned potentials and a fit to DFT's volumes"}, "values": {"electron_mass_mₑ": 1.8, "electron_masses_by_direction_mₑ": {"in the ab plane": 1.3, "along c": 5.1}, "electron_density_of_states_mass_mₑ": 2.1, "effective_density_of_conduction_states_at_300_K_per_cm3": 7.7e+19, "conduction_bottom_at": "Γ", "distance_to_the_next_conduction_band_eV": 0.14, "hole_mass_mₑ": 2.0, "hole_masses_by_direction_mₑ": {"in the ab plane": 1.9, "along c": 2.2}, "hole_density_of_states_mass_mₑ": 5.5, "effective_density_of_valence_states_at_300_K_per_cm3": 3.2e+20, "valence_top_at": "A", "distance_to_the_next_valence_band_eV": 0.0}, "ground_state": {"method": "r²SCAN", "program": "dft", "energy_above_hull_meV_per_atom": 0, "magnetic_order": "none"}, "notes_on_the_results": {"notes": ["Two bands meet at the valence top, to within 5 meV."]}, "run_times": {"this_property": ["r²SCAN single point with band energies, 2 runs (15 atoms, 48 k-points): 18 s (bands at 20 k-points) and 24 s (bands at 38 k-points) on 4 vCPUs (Intel Xeon).", "r²SCAN single point with band energies, 4 runs (15 atoms, 48 k-points): from 9 s (bands at 229 k-points) to 46 s (bands at 320 k-points) on 16 vCPUs, summing to 1.7 min.", "BoltzTraP2, band interpolation and Boltzmann transport (15 atoms, 9 bands, 510 irreducible k-points): 16 s on 4 vCPUs (AMD EPYC).", "Together these used 31 vCPU-minutes."]}}